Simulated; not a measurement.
{"material": "Pmmn TaNi₃(001) on R-3c Ga₂O₃(0001)", "family": "metals on semiconductors and insulators", "design": {"substrate": "Ga2O3 R-3c", "film": "TaNi3", "fit": 1}, "method": "One abrupt interface between two stoichiometric slabs in vacuum, at 0 K, with the film strained to the substrate. Indices are on the axes of each space group's standard setting. Each crystal was relaxed beforehand in r²SCAN+rVV10 in VASP. The learned potential PET-MAD ranked its faces and endings, and with D3 chose the arrangement, and but for magnetic metals and some other magnets set the film's thinning and inner displacements and each slab's far face, which DFT holds as they are. r²SCAN+rVV10 in our DFT code (PAW, 480 eV, dipole correction) relaxed up to 6 Å on each side of the interface, and the same atoms of each slab alone, for up to three pairs of endings. The values are those of the pair with the highest work of separation less the cost of its two cuts, which is the potential's less what the bare slabs gain in DFT. Band edges are those of the unstrained bulk crystals in HSE06, plus any spin–orbit shift from r²SCAN in VASP, lined up by the atoms' potentials in each slab's middle, and followed to the interface along any field there.", "check_against_measurements": {"summary": "The barriers were compared with published measurements on 249 pairs, whatever face was measured and with a pair's two barriers related by its measured gap, and were 0.45 eV off for electrons and 0.53 for holes (root mean square), with the largest misses on wide gaps. Their differences between two substrates under one metal beat predicting none, though for electrons only narrowly without the gaps of over 5 eV, but those between two metals on one substrate didn't: they were 0.44 eV off against 0.38, though 70% of those measured at 0.2 eV or more had the right sign. The works were compared with those of 62 pairs, mostly from liquid drops on ceramics or glass and then raised by 28% (the median by which the solid metals' calculated surface energies exceed their liquids' measured surface tensions), and were 0.76 J/m² too high on average, most of all on nitrides, SiC and diamond, and their differences were worse than predicting none (1.04 against 0.54 J/m²). The dipole is unchecked. Where two metals' barriers were calculated to differ by 0.65 eV or more, the measured difference was typically a third of that, so a ranking of metals is the calculation's, and may not hold in real contacts. The 25 electron barriers that were calculated at 0.6 eV or less, with 1.5 eV or more for holes, were 0.5 eV too low on average. About a fifth of the library was added after this comparison: most of its magnets, ordered alloys and semimetals, every crystal of over 24 atoms, and those with Pr, Nd or a noble gas. Eleven electron barriers with those metals, seven of them Cr's, were then 0.77 eV off, or 0.43 without Cr on BN, which was 2.2 eV too low. Three more were stopped unfinished.", "properties": {"electron barrier": {"bar": "missed, with an error in a change of substrate of 0.63 eV, against a bar of 0.40 and 1.31 for predicting no change", "least_change_taken_as_resolved": "0.65 eV"}, "hole barrier": {"bar": "missed, with an error in a change of substrate of 0.80 eV, against a bar of 0.40 and 1.71 for predicting no change", "least_change_taken_as_resolved": "0.8 eV"}}, "failed": {"a barrier's change between two metals on one substrate": "an error of 0.44 eV, against a bar of 0.40 and 0.38 for predicting no change", "work of separation": "an error in a change of 1.04 J/m², against a bar of 0.45 and 0.54 for predicting no change"}}, "known_limit": "Against measurements of liquid metals on crystals with a gap, this method's works of separation did worse than predicting no change. They are those of ideal, clean faces, and can be many times the measured ones, above all on diamond, SiC and nitrides. Our DFT code often warns that a k-mesh, which is shifted off Γ, lacks the crystal's symmetry. For 107 bulk crystals with that warning, the HSE06 gaps were within 0.1 eV of VASP's. Its effect on the slabs is untested.", "warnings": ["Nothing tests how far the two crystals would react in time, or whether this interface could be grown. Other faces, endings or oxygen contents can give very different values."], "substrate": {"formula": "Ga2O3", "space_group": "R-3c", "lattice_lengths_A": [4.985, 4.985, 13.421], "face": "(0001)", "cells_in_the_ending": 1, "outer_planes_before_relaxing": "Ga, O₃ at 0.8 Å, Ga at 1.6 Å, Ga at 2.2 Å", "on_the_relaxed_bare_face": "each element's outermost atom lies at a depth of 0.0 Å for Ga and 0.1 Å for O", "hse06_gap_eV": 4.63, "r2scan_rvv10_gap_without_spin_orbit_coupling_eV": 3.53, "spin_orbit_coupling_included": true, "bare_ionisation_energy_eV": 7.95, "bare_electron_affinity_eV": 3.31}, "film": {"formula": "TaNi3", "space_group": "Pmmn", "lattice_lengths_A": [4.198, 5.043, 4.493], "face": "(001)", "cells_in_the_ending": 1, "outer_planes_before_relaxing": "Ni₂, TaNi at 0.8 Å, TaNi at 2.3 Å", "on_the_relaxed_bare_face": "each element's outermost atom lies at a depth of 0.0 Å for Ni and 0.8 Å for Ta", "note": "The lattice lengths are the unstrained crystal's, and the bare levels the strained film's.", "bare_work_function_eV": 4.96}, "fit": "2 cells of TaNi₃(001) on 2 of Ga₂O₃(0001), with [010] along [1-210], in 43.1 Å² and 128 atoms; the film is strained by +2.8% and −1.1% in the plane and −0.4% along its normal", "values": {"electron_barrier_eV": 1.55, "hole_barrier_eV": 3.08, "work_of_separation_J_per_m2": 1.95, "shortest_distance_across_A": 2.08, "interface_dipole_eV": 0.1}, "standard_errors": {}, "definitions": {"electron_barrier_eV": "The substrate's conduction edge less the Fermi level.", "hole_barrier_eV": "The Fermi level less the substrate's valence edge.", "work_of_separation_J_per_m2": "The energy to part the interface into two relaxed slabs, with the film still strained.", "shortest_distance_across_A": "The shortest distance between an atom of the substrate and one of the film.", "interface_dipole_eV": "How far joining raises the film's levels against the substrate's, from where a common vacuum level puts them."}, "search": ["the learned potential PET-MAD, with D3's dispersion, relaxed 32 placings, and has a work of separation of 2.10 J/m² for this one", "Ga₂O₃ ends, before relaxing and in one cell of its face, in Ga, O₃ at 0.8 Å, Ga at 1.6 Å, Ga at 2.2 Å", "TaNi₃ ends, before relaxing and in one cell of its face, in Ni₂, TaNi at 0.8 Å, TaNi at 2.3 Å"], "other_endings": [], "bonding": "shortest distance across 2.08 Å (Ni–O, the film's atom first); contacts within 1.17 times their covalent radii and 0.7 Å of both atoms' shortest: Ni–O 9.3 per nm² at 2.08–2.09 Å, Ni–Ga 9.3 per nm² at 2.30–2.74 Å, Ta–Ga 2.3 per nm² at 2.68 Å", "structure": {"cell_A": [[4.985, 0.0, 0.0], [0.0, 8.635, 0.0], [0.0, 0.0, 43.2]], "symbols": "Ga O O O Ga Ga O O O Ga Ga O O O Ga Ga O O O Ga Ga O O O Ga Ga O O O Ga Ga O O O Ga Ga O O O Ga Ga O O O Ga Ga O O O Ga Ga O O O Ga Ga O O O Ga Ga O O O Ga Ga O O O Ga Ga O O O Ga Ga O O O Ga Ni Ni Ni Ta Ta Ni Ni Ni Ni Ni Ni Ta Ta Ni Ni Ni Ni Ni Ni Ta Ta Ni Ni Ni Ni Ni Ni Ta Ta Ni Ni Ni Ni Ni Ni Ta Ta Ni Ni Ni Ni Ni Ni Ta Ta Ni Ni Ni", "substrate_atoms": 80, "positions_from_the_learned_potential_A": [[4.99, 2.88, 6.71], [1.77, 2.94, 6.85], [4.05, 4.38, 6.85], [4.15, 1.32, 6.85], [2.49, 1.44, 7.74], [2.49, 4.32, 8.09], [3.26, 2.78, 9.09], [0.95, 1.43, 9.09], [3.27, 0.11, 9.09], [4.98, 2.88, 9.94], [2.49, 1.44, 10.51], [4.23, 1.57, 11.34], [1.51, 2.88, 11.34], [4.23, 4.19, 11.34], [2.49, 4.32, 12.16], [4.99, 2.88, 12.75], [0.76, 1.31, 13.58], [0.98, 4.32, 13.58], [3.25, 3.01, 13.58], [2.49, 1.44, 14.4], [2.49, 4.32, 14.99], [1.74, 0.13, 15.81], [4.01, 1.44, 15.81], [1.74, 2.75, 15.81], [4.99, 2.88, 16.64], [2.49, 1.44, 17.23], [0.76, 4.18, 18.06], [3.47, 2.88, 18.07], [0.75, 1.57, 18.06], [2.49, 4.32, 18.85], [0.0, 2.87, 19.47], [1.73, 2.97, 20.34], [4.04, 4.31, 20.33], [4.21, 1.33, 20.33], [2.49, 1.44, 21.28], [2.49, 4.29, 21.61], [3.16, 2.82, 22.64], [0.91, 1.35, 22.6], [3.35, 0.13, 22.55], [4.94, 2.88, 23.16], [2.49, 7.2, 6.71], [4.26, 7.26, 6.85], [1.55, 0.06, 6.85], [1.66, 5.63, 6.85], [4.98, 5.76, 7.74], [4.98, 0.0, 8.09], [0.77, 7.09, 9.09], [3.44, 5.75, 9.09], [0.78, 4.42, 9.09], [2.49, 7.2, 9.94], [4.99, 5.76, 10.51], [1.74, 5.89, 11.34], [4.01, 7.2, 11.34], [1.74, 8.51, 11.34], [4.99, 8.64, 12.16], [2.49, 7.2, 12.75], [3.25, 5.63, 13.58], [3.47, 8.64, 13.58], [0.76, 7.33, 13.58], [4.99, 5.76, 14.4], [4.99, 8.64, 14.99], [4.23, 4.45, 15.81], [1.51, 5.76, 15.81], [4.23, 7.07, 15.81], [2.49, 7.2, 16.64], [4.99, 5.76, 17.23], [3.25, 8.51, 18.05], [0.98, 7.2, 18.06], [3.25, 5.88, 18.06], [4.98, 0.0, 18.84], [2.49, 7.2, 19.45], [4.22, 7.3, 20.29], [1.55, 0.03, 20.29], [1.73, 5.61, 20.28], [0.02, 5.75, 21.23], [0.01, 8.63, 21.58], [0.76, 7.11, 22.41], [3.45, 5.66, 22.54], [0.84, 4.44, 22.59], [2.48, 7.18, 23.0], [1.1, 2.95, 36.49], [3.56, 2.95, 36.49], [2.33, 0.79, 35.84], [4.83, 0.79, 35.7], [2.33, 2.95, 34.37], [4.83, 2.95, 34.21], [1.08, 0.79, 33.53], [3.58, 0.79, 33.53], [1.08, 2.95, 32.09], [3.58, 2.95, 32.09], [2.33, 0.79, 31.38], [4.83, 0.79, 31.25], [2.33, 2.95, 29.91], [4.83, 2.95, 29.78], [1.09, 0.81, 29.04], [3.57, 0.81, 29.04], [1.12, 2.95, 27.61], [3.59, 2.95, 27.61], [2.33, 0.87, 26.81], [4.82, 0.78, 26.77], [2.44, 2.94, 25.29], [4.89, 2.95, 25.46], [1.11, 0.81, 24.59], [3.51, 0.61, 24.57], [1.1, 7.26, 36.49], [3.56, 7.27, 36.49], [2.33, 5.11, 35.84], [4.83, 5.11, 35.7], [2.33, 7.27, 34.37], [4.83, 7.27, 34.21], [1.08, 5.11, 33.53], [3.58, 5.11, 33.53], [1.08, 7.27, 32.09], [3.58, 7.27, 32.09], [2.33, 5.11, 31.38], [4.83, 5.11, 31.25], [2.33, 7.27, 29.91], [4.83, 7.27, 29.78], [1.1, 5.09, 29.04], [3.57, 5.1, 29.04], [1.06, 7.27, 27.71], [3.58, 7.27, 27.69], [2.34, 5.03, 26.8], [4.83, 5.12, 26.77], [2.29, 7.26, 25.65], [4.84, 7.27, 25.34], [1.1, 5.08, 24.56], [3.52, 5.27, 24.57]], "relaxed_positions_A": [[4.99, 2.88, 6.71], [1.77, 2.94, 6.85], [4.05, 4.38, 6.85], [4.15, 1.32, 6.85], [2.49, 1.44, 7.74], [2.49, 4.32, 8.09], [3.26, 2.78, 9.09], [0.95, 1.43, 9.09], [3.27, 0.11, 9.09], [4.98, 2.88, 9.94], [2.49, 1.44, 10.51], [4.23, 1.57, 11.34], [1.51, 2.88, 11.34], [4.23, 4.19, 11.34], [2.49, 4.32, 12.16], [4.99, 2.88, 12.75], [0.76, 1.31, 13.58], [0.98, 4.32, 13.58], [3.25, 3.01, 13.58], [2.49, 1.44, 14.4], [2.49, 4.32, 14.99], [1.74, 0.13, 15.81], [4.01, 1.44, 15.81], [1.74, 2.75, 15.81], [4.99, 2.88, 16.64], [2.49, 1.44, 17.23], [0.76, 4.19, 18.04], [3.47, 2.88, 18.05], [0.75, 1.56, 18.04], [2.5, 4.32, 18.84], [0.01, 2.87, 19.46], [1.74, 2.97, 20.29], [4.05, 4.32, 20.29], [4.22, 1.32, 20.29], [2.51, 1.44, 21.27], [2.5, 4.29, 21.58], [3.18, 2.81, 22.54], [0.92, 1.36, 22.56], [3.36, 0.13, 22.52], [4.93, 2.88, 23.16], [2.49, 7.2, 6.71], [4.26, 7.26, 6.85], [1.55, 0.06, 6.85], [1.66, 5.63, 6.85], [4.98, 5.76, 7.74], [4.98, 0.0, 8.09], [0.77, 7.09, 9.09], [3.44, 5.75, 9.09], [0.78, 4.42, 9.09], [2.49, 7.2, 9.94], [4.99, 5.76, 10.51], [1.74, 5.89, 11.34], [4.01, 7.2, 11.34], [1.74, 8.51, 11.34], [4.99, 8.64, 12.16], [2.49, 7.2, 12.75], [3.25, 5.63, 13.58], [3.47, 8.64, 13.58], [0.76, 7.33, 13.58], [4.99, 5.76, 14.4], [4.99, 8.64, 14.99], [4.23, 4.45, 15.81], [1.51, 5.76, 15.81], [4.23, 7.07, 15.81], [2.49, 7.2, 16.64], [4.99, 5.76, 17.23], [3.25, 8.51, 18.04], [0.98, 7.2, 18.05], [3.25, 5.89, 18.04], [4.98, -0.0, 18.84], [2.49, 7.2, 19.46], [4.22, 7.29, 20.27], [1.56, 0.03, 20.27], [1.73, 5.62, 20.26], [0.03, 5.74, 21.23], [0.03, 8.62, 21.57], [0.8, 7.11, 22.39], [3.46, 5.65, 22.51], [0.85, 4.43, 22.56], [2.52, 7.18, 23.03], [1.01, 2.95, 36.49], [3.47, 2.96, 36.49], [2.24, 0.8, 35.85], [4.73, 0.8, 35.71], [2.24, 2.96, 34.38], [4.73, 2.96, 34.22], [0.99, 0.8, 33.53], [3.49, 0.8, 33.53], [0.99, 2.96, 32.1], [3.49, 2.96, 32.1], [2.24, 0.8, 31.38], [4.73, 0.8, 31.26], [2.24, 2.96, 29.91], [4.73, 2.96, 29.79], [1.0, 0.81, 29.04], [3.48, 0.81, 29.04], [1.02, 2.96, 27.62], [3.51, 2.96, 27.62], [2.24, 0.87, 26.84], [4.73, 0.79, 26.76], [2.35, 2.95, 25.37], [4.8, 2.97, 25.45], [1.0, 0.81, 24.57], [3.42, 0.64, 24.55], [1.01, 7.27, 36.49], [3.47, 7.27, 36.49], [2.24, 5.12, 35.85], [4.73, 5.11, 35.71], [2.24, 7.28, 34.38], [4.73, 7.27, 34.22], [0.99, 5.12, 33.53], [3.49, 5.12, 33.53], [0.99, 7.28, 32.1], [3.49, 7.28, 32.1], [2.24, 5.12, 31.38], [4.73, 5.12, 31.26], [2.24, 7.28, 29.91], [4.73, 7.27, 29.79], [1.0, 5.1, 29.04], [3.48, 5.11, 29.04], [0.93, 7.28, 27.71], [3.48, 7.27, 27.69], [2.24, 5.04, 26.82], [4.73, 5.13, 26.76], [2.17, 7.27, 25.68], [4.72, 7.28, 25.32], [1.0, 5.09, 24.53], [3.45, 5.26, 24.56]], "largest_force_eV_per_A": 0.143}, "run_times": ["structure search with the learned potential PET-MAD and D3 (128 atoms): 305 s on 16 vCPUs (AMD EPYC).", "r²SCAN+rVV10 potentials and edges of a bulk crystal in our DFT code (10 atoms): 5 s on 16 vCPUs (AMD EPYC).", "HSE06 band edges of a bulk crystal in our DFT code (10 atoms): 7 s on 16 vCPUs (AMD EPYC).", "r²SCAN+rVV10 relaxation of a slab in our DFT code, 3 runs (48 to 128 atoms): 37 to 752 s each on 16 vCPUs (AMD EPYC, Intel Xeon).", "r²SCAN+rVV10 single point of a slab in our DFT code, 3 runs (48 to 128 atoms): 97 to 799 s each on 16 vCPUs (Intel Xeon)."]}